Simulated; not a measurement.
{"property": "nucleation of a metal on a surface: a small cluster, flat against heaped", "metal": "W", "atoms": 6, "substrate": "θ-TaN(0001), with a full layer of NH in the places of the next N", "series": ["W clusters on θ-TaN(0001), with a full layer of NH in the places of the next N, by the number of atoms", "Clusters of 6 atoms on θ-TaN(0001), with a full layer of NH in the places of the next N, by the metal", "Clusters of 6 W atoms, by the substrate"], "slab": "The slab was cut from the bulk crystal, with 7 atomic layers, and Ta outermost on both sides before its top was covered. The lowest 3 are held at the bulk's places. Its cell has 108 atoms. θ-TaN has the structure of WC, and isn't the usual hexagonal phase, ε. Barrier films are mostly cubic or amorphous. The full, ordered layer is an idealised ending.", "method": "Plane-wave PAW DFT, with a dipole correction, a 3×3 k-mesh and 0.15 eV of Gaussian smearing, from which the energies are extrapolated to none. PBEsol (cutoff 510 eV) chose the structures. r²SCAN+rVV10 (510 eV) and RPBE (510 eV) relaxed those again wherever they give a value, with no wider search. All are on r²SCAN+rVV10's lattice. In the DFT code each final energy had a search for lower electronic states with collinear spins, which doesn't try every magnetic order. There is no spin–orbit, zero-point or thermal term, and no vibrations were calculated. The free atom is in each method's lowest state, which needn't be the real atom's.", "search": "The learned potentials PET-MAD-S v1.6.0 and PET-OMat-S v1.0.0 (with D3) and a third one relaxed 594 random, grown and altered starts, some of them as deep as the lone adatom, and any that split or came within 4.3 Å of its periodic image was dropped. PBEsol at 450 eV on a 2×2 k-mesh shifted off Γ began to relax 20 of their low structures, and went on with 7, of which 4 had the full settings. A potential also chose some of the relaxations' steps, but every structure here ends on DFT's own forces (at most 0.06 eV/Å, or 0.08 in the other relaxed methods).", "definitions": "A cluster is heaped if an atom sits on top of others, or stands over 1.2 Å above one and clearly further from the slab, so an upright one counts. Any other is called flat, and can be tilted, puckered or even three-dimensional. Either may be a saddle. One under which a bond of the slab has parted counts apart, as reacted. Reactions, alloying and defects weren't searched for. But for their difference, the energies are of the lower of flat and heaped, and a positive binding is a gain.", "known_errors": "This method missed our own marks against measurements. In r²SCAN+rVV10, dimers' binding on metals had a median error of 47% (0.09 eV; always guessing the measured median gives 34%), too strong in 6 of 14, with the right sign in 10 of 11 changes over 0.1 eV. Lone atoms' binding, nearly all on metals, had a median error of 26% (0.53 eV; always guessing the measured median gives 15%), too strong in 21 of 26, with the right sign in 48 of 62 changes over 0.1 eV. Whether the flat cluster of six is the lower gave the observed wetting in 50 of 59 pairs, and wrongly said 'wets' in 9 and 'does not wet' in 0, while guessing that metals alone are wetted gets 50. No nitride, silica or passivated face was among these. A search of twice the effort from another seed, on 25 random pairs of this sort, ended over 0.1 eV lower for 8 of 129 structures and as much higher for 1 (by at most 1.2 eV, or 11% of that one's binding against free atoms). It found 6 forms that the first hadn't, and missed 3. With a denser mesh (and a metal one layer thicker) or a wider sheet, the binding per atom of 12 clusters of four against free atoms moved by at most 0.09 eV (2%). Heaped less flat moved by at most 0.11 eV (10% of its mean size), but for one case whose new search missed the lowest heap, by 2.0 eV.", "doubts": ["Some of these results are doubtful; see the notes after them."], "energies_eV": {"heaped less flat, for the whole cluster (positive if flat is lower)": {"PBEsol": -5.63, "r²SCAN+rVV10": -5.14}, "binding per atom, against lone adatoms": {"PBEsol": 1.16, "r²SCAN+rVV10": 0.96}, "binding of the last atom, against a lone adatom": {"PBEsol": 1.57, "r²SCAN+rVV10": 1.44}, "energy per atom over the bulk metal": {"PBEsol": 2.9, "r²SCAN+rVV10": 3.03}, "binding per atom, against free atoms": {"PBEsol": 6.24, "r²SCAN+rVV10": 5.32}, "binding against two clusters, of 4 and 2 atoms": {"PBEsol": 1.98, "r²SCAN+rVV10": 1.84}, "binding against two clusters, of 3 and 3 atoms": {"PBEsol": 2.12, "r²SCAN+rVV10": 1.8}}, "agreement_on_the_sign": {"heaped less flat, for the whole cluster (positive if flat is lower)": "all 2 methods agree", "binding per atom, against lone adatoms": "all 2 methods agree"}, "changes_of_form": ["In RPBE the heaped cluster reacted with the surface."], "reacted_over_the_lowest_intact_in_PBEsol_eV": -8.48, "structures_in_PBEsol": {"surface_cell_ang": [[10.15, 0.0], [-5.07, 8.79]], "flat": {"shape": "planar", "raised_atoms": 0, "distances_between_neighbours_ang": [2.26, 2.26, 2.42, 2.46, 2.49, 2.5, 2.53, 2.72, 2.76], "each_atom's_nearest_in_the_slab_ang": ["N 2.05, H 2.09", "H 2.02, N 2.09", "N 2.13, H 2.30, H 2.36", "N 2.09, H 2.23, H 2.35", "N 2.05, H 2.28", "N 2.01, H 2.22"], "heights_over_the_clean_slab's_highest_atom_but_H_ang": [2.17, 2.11, 2.27, 2.25, 2.2, 2.16], "largest_move_of_a_slab_atom_but_H_ang": 0.3, "bader_charge_e": 2.05, "atoms'_Hirshfeld_moments_muB": [0.0, 0.0, 0.5, 0.5, 0.1, 0.4], "moment_of_the_cell_muB": 1.6, "work_function_eV": 4.11, "binding_within_the_cluster_lifted_off_and_frozen_eV": 26.85, "binding_of_that_frozen_cluster_to_the_slab_eV": 4.98, "distance_to_its_periodic_image_ang": 5.5, "atoms_from_its_middle_ang": ["W 2.41 1.31 -0.02", "W 0.04 0.62 -0.08", "W -0.08 -1.80 0.08", "W -2.37 -0.72 0.06", "W -2.27 1.54 0.00", "W 2.27 -0.95 -0.04"], "nearest_slab_atoms_ang": ["N 2.46 -1.24 -2.01", "H -0.79 -0.34 -1.65", "N 2.37 1.68 -2.04", "N -2.76 1.76 -1.97", "N -0.13 0.38 -2.15", "H 1.65 2.40 -1.64", "N -2.66 -1.12 -1.98", "N -0.13 -2.51 -1.92", "H 2.58 -2.30 -1.77", "H -2.86 -2.11 -1.61", "H -3.76 1.44 -1.72", "H -0.61 -3.38 -1.51", "H -0.21 3.25 -1.16", "H 4.85 0.21 -1.14", "H -2.74 4.61 -1.13", "H 4.90 3.20 -1.13", "H 4.93 -2.66 -1.16", "N -0.17 3.24 -2.19"]}, "heaped": {"shape": "three-dimensional", "raised_atoms": 3, "distances_between_neighbours_ang": [2.33, 2.42, 2.42, 2.45, 2.49, 2.5, 2.52, 2.54, 2.7, 2.85, 2.95, 3.0], "each_atom's_nearest_in_the_slab_ang": ["N 2.08, N 2.11, N 2.15", "N 3.51", "N 2.11, N 2.13, N 2.18", "N 2.10, N 2.16, N 2.16", "H 3.44", "H 2.97, N 3.33"], "heights_over_the_clean_slab's_highest_atom_but_H_ang": [1.24, 3.43, 1.0, 1.35, 3.72, 3.47], "largest_move_of_a_slab_atom_but_H_ang": 0.85, "bader_charge_e": 2.09, "atoms'_Hirshfeld_moments_muB": [0.0, 0.0, 0.0, 0.0, 0.0, 0.0], "moment_of_the_cell_muB": 0.0, "work_function_eV": 3.07, "binding_within_the_cluster_lifted_off_and_frozen_eV": 29.62, "binding_of_that_frozen_cluster_to_the_slab_eV": 7.83, "distance_to_its_periodic_image_ang": 7.7, "atoms_from_its_middle_ang": ["W -1.13 -1.12 -1.13", "W -0.64 0.80 1.06", "W -1.04 1.36 -1.37", "W 1.21 0.22 -1.02", "W 1.69 0.21 1.35", "W -0.09 -1.46 1.10"], "nearest_slab_atoms_ang": ["N 0.63 -1.53 -2.15", "N 0.87 2.14 -1.81", "N -2.70 0.11 -1.82", "N -2.05 -2.74 -2.21", "N 3.00 0.18 -2.23", "N -2.05 3.09 -2.23", "H 1.02 -2.28 -1.52", "H -2.26 -3.34 -1.40", "H 3.68 0.13 -1.45", "H -2.33 3.55 -1.35", "Ta -0.35 0.13 -3.63", "H 1.28 2.90 -1.25", "H -3.55 0.14 -1.24", "Ta -0.32 3.12 -3.53", "Ta -2.94 1.60 -3.52", "Ta -2.95 -1.27 -3.53", "Ta 2.18 1.69 -3.53", "Ta -0.37 -2.78 -3.60", "Ta 2.20 -1.29 -3.60"]}, "reacted": {"shape": "planar", "distances_between_neighbours_ang": [2.54, 2.66, 2.79, 2.82, 2.9, 2.94, 2.98, 3.0, 3.06], "each_atom's_nearest_in_the_slab_ang": ["H 1.82, H 1.82, H 1.85, H 2.08, N 2.16, N 2.17, N 2.18", "H 1.80, H 1.88, H 1.92, N 2.00, N 2.02", "H 1.75, N 1.92, N 1.97, N 1.97", "H 1.85, H 1.91, N 1.99, N 2.01, N 2.16", "H 1.74, H 1.90, N 1.91, N 2.12, N 2.20", "H 1.72, N 1.95, N 2.05"], "heights_over_the_clean_slab's_highest_atom_but_H_ang": [1.47, 1.35, 1.13, 1.26, 1.29, 1.28], "slab_bonds_parted": {"H–N": 10}, "largest_move_of_a_slab_atom_but_H_ang": 0.21, "bader_charge_e": 9.48, "atoms'_Hirshfeld_moments_muB": [0.0, 0.0, 0.0, 0.0, 0.0, 0.0], "moment_of_the_cell_muB": 0.0, "work_function_eV": 4.6, "distance_to_its_periodic_image_ang": 4.9, "atoms_from_its_middle_ang": ["W 0.47 -0.20 0.17", "W 0.26 2.58 0.05", "W 2.94 1.30 -0.17", "W -1.86 -1.78 -0.03", "W 0.26 -3.19 -0.01", "W -2.06 1.28 -0.01"], "nearest_slab_atoms_ang": ["H -3.31 1.36 1.17", "H 1.06 -3.91 1.36", "H 3.63 1.34 1.44", "H -1.23 2.80 1.04", "H 1.21 -1.68 0.92", "H 1.93 0.15 1.19", "H -1.28 -3.12 1.10", "H 0.18 1.19 1.36", "H 1.82 2.42 1.09", "H -1.35 -0.37 1.16", "N -0.34 -4.61 -1.14", "N 2.17 2.69 -1.25", "N -2.83 2.66 -1.15", "N 4.65 1.23 -1.12", "N 2.14 -0.17 -1.21", "N -0.31 -1.59 -1.28", "N -0.19 1.22 -1.35", "N -2.83 -3.11 -1.18", "N -0.30 4.10 -1.15", "N -2.81 -0.22 -1.19", "N 2.14 -3.16 -1.14", "H 2.76 -3.22 -0.32", "Ta 3.92 2.73 -2.49", "Ta -1.15 -3.14 -2.56", "Ta 1.40 1.24 -2.67", "Ta -3.74 1.21 -2.44", "Ta -1.16 2.70 -2.54", "Ta 3.90 -0.25 -2.50", "Ta -3.69 -1.69 -2.48", "Ta 1.40 -4.67 -2.45", "Ta -1.16 -0.20 -2.62", "Ta 1.41 -1.69 -2.53", "Ta 1.40 4.20 -2.44"]}}, "lone_adatom": {"binding_against_the_free_atom_eV": {"PBEsol": 5.09, "r²SCAN+rVV10": 4.36, "RPBE": 3.58}, "in_PBEsol": {"each_atom's_nearest_in_the_slab_ang": ["N 1.88, N 1.95, N 2.01"], "heights_over_the_clean_slab's_highest_atom_but_H_ang": [0.93], "largest_move_of_a_slab_atom_but_H_ang": 0.54, "bader_charge_e": 0.99, "atoms'_Hirshfeld_moments_muB": [0.6], "moment_of_the_cell_muB": 0.7, "work_function_eV": 2.93}}, "free_atom's_unpaired_electrons": {"PBEsol": 6.0, "r²SCAN+rVV10": 6.0, "RPBE": 6.0}, "bulk_metal_cohesive_energy_eV": {"PBEsol": 9.14, "r²SCAN+rVV10": 8.35, "RPBE": 7.66}, "clean_slab_in_PBEsol": {"work_function_eV": 2.85}, "other_runs": "Those of the lone adatom, the clean slab and the other references are in this pair's record of two atoms, and each smaller cluster's in its own.", "notes_on_the_results": {"doubts": ["With 5 and 6 W a learned potential gave a lower structure that came too near its periodic image, such as an endless chain, so a larger cell may hold a lower and longer shape.", "With 1, 2, 3, 4, 5 and 6 W a reacted structure lies lower in PBEsol, so the intact ones that the energies use are only metastable.", "The program questioned the state or energy of the heaped cluster in r²SCAN+rVV10 (unconfirmed_state) and the clean slab in r²SCAN+rVV10 (lower_energy_magnetic_state).", "The clean slab is magnetic in r²SCAN+rVV10, which may be an artefact, and the energies there include whatever of that magnetism the metal quenches."]}, "run_times": ["relaxations with a learned potential, and not DFT, 4 runs (114 atoms): 1 to 38 s each on one shared H100.", "search for a cluster's structures on the learned potential PET-MAD-S v1.6.0 (114 atoms): 1,099 s on 8 vCPUs (Intel Xeon).", "search for a cluster's structures on the learned potential PET-OMat-S v1.0.0 (114 atoms): 881 s on 8 vCPUs (AMD EPYC).", "PBEsol points of a first look at a cluster (first steps chosen on PET-MAD-S v1.6.0, corrected to them), in the DFT code, 4 runs (114 atoms): 197 to 265 s each on 16 vCPUs (AMD EPYC).", "PBEsol points of a first look at a cluster (first steps chosen on PET-OMat-S v1.0.0, corrected to them), in the DFT code, 8 runs (114 atoms): 173 to 346 s each on 16 vCPUs (AMD EPYC, Intel Xeon).", "PBEsol points of a first look at a cluster, in the DFT code, 6 runs (114 atoms): 202 to 513 s each on 16 vCPUs (AMD EPYC).", "PBEsol points that relax a cluster (first steps chosen on PET-OMat-S v1.0.0, corrected to them), in the DFT code (114 atoms): 863 s on 16 vCPUs (AMD EPYC).", "PBEsol points that relax a cluster (first steps chosen on PET-MAD-S v1.6.0, corrected to them), in the DFT code (114 atoms): 427 s on 8 vCPUs (AMD EPYC).", "PBEsol points that relax a cluster, with the search for lower states (first steps chosen on PET-OMat-S v1.0.0, corrected to them), in the DFT code (114 atoms): 1,423 s on 32 vCPUs (AMD EPYC).", "PBEsol points that relax a cluster, with the search for lower states, in the DFT code, 2 runs (114 atoms): 718 to 1,137 s each on 32 vCPUs (AMD EPYC).", "search for a cluster's structures at the lone adatom's depth, on the learned potential PET-MAD-S v1.6.0, 2 runs (114 atoms): 227 to 318 s each on 16 vCPUs (AMD EPYC).", "search for a cluster's structures at the lone adatom's depth, on the learned potential PET-OMat-S v1.0.0, 2 runs (114 atoms): 224 to 263 s each on 16 vCPUs (AMD EPYC).", "PBEsol points of a first look at a cluster (first steps chosen on PET-MAD-S v1.6.0, corrected to them), in the DFT code (114 atoms): 29 s on one H100.", "PBEsol points of a first look at a cluster (first steps chosen on PET-OMat-S v1.0.0, corrected to them), in the DFT code (114 atoms): 28 s on one H100.", "PBEsol points that relax a cluster (first steps chosen on PET-MAD-S v1.6.0, corrected to them), in the DFT code (114 atoms): 41 s on one H100.", "PBEsol points that relax a cluster, with the search for lower states (first steps chosen on PET-MAD-S v1.6.0, corrected to them), in the DFT code (114 atoms): 61 s on one H100.", "r²SCAN+rVV10 points that relax a cluster, with the search for lower states (first steps chosen on PET-OMat-S v1.0.0, corrected to them), in the DFT code (114 atoms): 7,771 s on 32 vCPUs (Intel Xeon).", "RPBE points that relax a cluster, with the search for lower states (first steps chosen on PET-OMat-S v1.0.0, corrected to them), in the DFT code (114 atoms): 2,110 s on 32 vCPUs (AMD EPYC).", "PBEsol single points of a cluster lifted off its slab, with the search for lower states, in the DFT code, 2 runs (6 atoms): 46 to 113 s each on 8 vCPUs (AMD EPYC).", "r²SCAN+rVV10 points that relax a cluster, with the search for lower states, in the DFT code (114 atoms): 2,747 s on 32 vCPUs (AMD EPYC).", "RPBE points that relax a cluster, with the search for lower states, in the DFT code (114 atoms): 865 s on 32 vCPUs (AMD EPYC)."]}